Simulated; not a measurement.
{"reaction": "Ir(EtCp)(chd) + AlH3 → IrH(chd) + AlH2(EtCp)", "what": "Exchange of ligands in the gas: EtCp on Ir changes places with H on the Al of AlH3.", "abbreviations": {"EtCp": "ethylcyclopentadienyl, C7H9", "chd": "1,3-cyclohexadiene, C6H8"}, "about": "One reaction of two uncharged molecules in the gas. The first is a precursor for atomic layer or chemical vapour deposition, a fragment of one or the product of its earlier exchanges, and the other a co-reactant, etchant, by-product or radical that it may meet. Such reactions run where doses overlap, and are only analogues of those on a surface. The reaction was listed by rule, so the same pair may react faster in another way, and its molecules may never have been made. Each is taken as a monomer, though some, such as BH3 and many of Al's, dimerise. Formulas show which atoms are joined, and no multiple bonds.", "method": {"program": "PySCF 2.15.1, in Gaussian basis sets with density fitting. Elements beyond Kr have scalar-relativistic core potentials, and lighter ones no relativity.", "search": "The learned potential OrbMol-v2 searched each molecule's shapes, conformers and spins. It sought the path from random guesses with the bonds half made, and by drawing the free molecules together, and followed each saddle down on both sides. Isomers of one complex are taken to interconvert freely.", "structures": "The lowest few forms of each molecule and the lowest path's saddles were relaxed in ωB97X-D3(BJ), in def2-TZVP with def2-SVP on C and H. So were that path's intermediates, and the reactants' complex and the deepest one where the potential binds them by over 34 kJ/mol, in one whole spin. That functional also gave the harmonic vibrations (by finite differences), the dipoles, the Mayer bond orders and the Hirshfeld charges, whose free atoms are spherical, spin-restricted Hartree–Fock ones.", "energies": "Single points on those structures in def2-TZVPD, with no counterpoise correction. ωB97M-V is the main method, and each molecule has the spin that is lowest in it. Open shells are unrestricted, and so is a singlet saddle, pair's complex or molecule with a partly filled d shell, where ωB97X-D3(BJ) finds that lower. Those states were tested for stability only in that functional, from which the others start. The d⁰ molecules of Cr, Ru and Os were tested too, unless a doubt says otherwise, but are taken as open shells only where all four functionals prefer that by 8 kJ/mol or more, since exact exchange favours it. Other singlet molecules are restricted and untested. r²SCAN has no exact exchange, and usually puts barriers too low. Spin–orbit coupling is left out, but for the levels of free O, OH and halogen atoms, which are from separate first-order PBE0 runs in our DFT code.", "thermal_terms": "Ideal gases at 1 bar, of rigid rotors with unscaled harmonic vibrations, each in one conformer. The entropy of modes under about 100 cm⁻¹ is damped by Grimme's formula. All the methods share these terms.", "rates": "Transition-state theory from the free reactants over each saddle, with Eckart's tunnelling. That is in series with their meeting, as hard spheres 5 Å across, and with the products' parting, by detailed balance with such a meeting (or for a single product, with its falling apart at kT/h). They're forward rates, in the limit of high pressure, with any complex in a steady state. An error of 10 kJ/mol changes one eightfold at 300 °C. The shared entropies' error can be tenfold too, and isn't in the spread."}, "known_errors": ["Against measurements on small molecules, ωB97M-V missed three of our five marks. Its reaction enthalpies are off by 7 kJ/mol on average (8%) in 27 cases with no transition metal, which passed, and by 20 (24%) in 14 with one, which missed. Its 16 rates of abstraction are off threefold on average, which passed. Its 12 other rates are off twentyfold, and their changes between like cases by 106%, which missed. The worst are its only two of transition metals: Ti(NMe2)4 with NH3 is ten million times too slow, for no known reason, and Fe(CO)4 with H2, which changes spin, 20,000 times too fast. Its 20 activation energies are off by 7 kJ/mol (42%), which missed. In that order CCSD(T), which lacks that Ti case, is off by 6%, 16%, elevenfold, eightfold and 21%. Four more cases have no calculated rate. Nearly all the rates are of silanes and germanes, and none is of Mo, W, Ru, Rh or Ir, nor of an exchange between centres, a silylation, an addition to an oxo or a transfer of O.", "In 47 random cases with a rate, most of them small, a separate search from other random starts gave one over ten times higher in 1 (2%), by 300,000 times, and over ten times lower in 2.", "DFT refines only the potential's lowest saddle for a stage, unless that fails. "], "molecules": {"Ir(EtCp)(chd)": {"spin": "singlet", "reacting_bonds": ["Ir–C 2.19 Å, order 0.48; summed over that group's 5 donor atoms, 2.12"], "charges_e": ["Ir +0.15"], "dipole_D": 1.07, "symmetry_number": 1}, "AlH3": {"spin": "singlet", "reacting_bonds": ["Al–H 1.59 Å, order 0.95"], "charges_e": ["Al +0.49"], "dipole_D": 0.0, "symmetry_number": 6}, "IrH(chd)": {"spin": "singlet", "reacting_bonds": ["Ir–H 1.66 Å, order 0.94"], "charges_e": ["Ir +0.11"], "dipole_D": 2.55, "symmetry_number": 1}, "AlH2(EtCp)": {"spin": "singlet", "reacting_bonds": ["Al–C 2.22 Å, order 0.47; summed over that group's 5 donor atoms, 1.87"], "charges_e": ["Al +0.39"], "dipole_D": 2.02, "symmetry_number": 1}}, "reaction_enthalpy_at_298_K_kJ_mol": {"ωB97M-V": 164.4, "PW6B95-D3(BJ)": 150.6, "PBE0-D3(BJ)": 154.5, "r²SCAN-D4": 140.9, "range": "23.5 kJ/mol, 15% of their mean size", "signs": "agree"}, "of_which_zero_point_kJ_mol": 2.3, "reaction_entropy_at_298_K_J_mol_K": 51.3, "ωB97M-V_reaction_free_energy_at_1_bar_kJ_mol": {"100 °C": 144.9, "200 °C": 139.0, "300 °C": 133.1, "400 °C": 127.1}, "paths": [{"whole_spin": "singlet", "tries": 104, "path": "The lowest found. A lower one may exist.", "stages": [{"imaginary_mode_cm-1": "339i", "enthalpy_over_the_free_reactants_at_298_K_kJ_mol": {"ωB97M-V": 39.0, "PW6B95-D3(BJ)": 28.8, "PBE0-D3(BJ)": 27.5, "r²SCAN-D4": 21.2, "range": "17.8 kJ/mol, 61% of their mean size", "signs": "agree"}, "of_which_zero_point_kJ_mol": 5.4, "entropy_at_298_K_J_mol_K": -154.9, "parting": ["Ir–C 2.18 Å, order 0.43; summed over that group's 5 donor atoms, 1.47", "Al–H 1.60 Å, order 0.81"], "forming": ["Ir–H 2.39 Å, order 0.11", "Al–C 2.25 Å, order 0.39; summed over that group's 5 donor atoms, 0.44"], "other_bonds_between_the_two": ["Ir–Al 3.04 Å, order 0.16"], "charge_on_the_first_reactants_atoms_e": 0.27, "structure_Å": "Ir 0.00 0.00 0.00; C -1.64 -2.98 1.85; H -2.56 -3.54 2.07; H -1.53 -2.92 0.76; H -0.80 -3.56 2.25; C -1.69 -1.58 2.47; H -1.77 -1.66 3.57; H -2.60 -1.05 2.13; C -0.50 -0.73 2.15; C 0.77 -1.16 1.67; H 1.04 -2.18 1.41; C 1.64 0.00 1.62; H 2.68 0.00 1.30; C 0.96 1.08 2.23; H 1.37 2.08 2.39; C -0.35 0.67 2.57; H -0.95 1.11 3.38; C 0.73 0.16 -1.98; H 1.55 0.82 -2.26; C -0.63 0.59 -1.95; H -0.89 1.63 -2.17; C -1.54 -0.38 -1.39; H -2.54 0.00 -1.15; C -1.48 -1.81 -1.91; H -1.91 -1.85 -2.92; H -2.12 -2.45 -1.28; C -0.03 -2.31 -1.89; H 0.09 -3.15 -1.20; H 0.29 -2.67 -2.89; C 0.89 -1.19 -1.44; H 1.93 -1.49 -1.25; Al -1.65 2.12 1.44; H -1.32 3.40 2.32; H -3.09 1.44 1.58; H -1.00 2.18 -0.02"}, {"no_barrier": "On the potential the free products can fall together into an intermediate with both the old and the new bonds with no barrier. ωB97X-D3(BJ) single points at 18 places on that approach, from +7 to -216 kJ/mol over those molecules in their lowest spins, show none over 4 kJ/mol, though one between two of them wouldn't show, and that functional and basis tend to bind more than ωB97M-V does."}], "lowest_complexes_found": [{"what": "an intermediate with both the old and the new bonds", "enthalpy_over_the_free_reactants_at_298_K_kJ_mol": {"ωB97M-V": -87.8, "PW6B95-D3(BJ)": -83.7, "PBE0-D3(BJ)": -103.4, "r²SCAN-D4": -110.6, "range": "26.9 kJ/mol, 28% of their mean size", "signs": "agree"}, "entropy_at_298_K_J_mol_K": -164.6, "parting": ["Ir–C 2.33 Å, order 0.46; summed over that group's 5 donor atoms, 0.83", "Al–H 1.91 Å, order 0.39"], "forming": ["Ir–H 1.68 Å, order 0.55", "Al–C 2.00 Å, order 0.83; summed over that group's 5 donor atoms, 1.12"], "other_bonds_between_the_two": ["Ir–Al 2.40 Å, order 0.62", "Ir–H 1.73 Å, order 0.50"], "charge_on_the_first_reactants_atoms_e": -0.11}, {"what": "the reactants' complex", "enthalpy_over_the_free_reactants_at_298_K_kJ_mol": {"ωB97M-V": -52.9, "PW6B95-D3(BJ)": -59.3, "PBE0-D3(BJ)": -56.6, "r²SCAN-D4": -52.9, "range": "6.4 kJ/mol, 12% of their mean size", "signs": "agree"}, "entropy_at_298_K_J_mol_K": -159.6, "parting": ["Ir–C 2.21 Å, order 0.46; summed over that group's 5 donor atoms, 2.06", "Al–H 1.60 Å, order 0.94"], "forming": ["Ir–H 3.46 Å, order 0.00", "Al–C 2.89 Å, order 0.10; summed over that group's 5 donor atoms, 0.17"], "other_bonds_between_the_two": ["Ir–Al 2.81 Å, order 0.32"], "charge_on_the_first_reactants_atoms_e": 0.36}]}], "rates": {"°C": [100, 200, 300, 400], "log10_rate_constant_cm3_per_molecule_and_s": {"ωB97M-V": [-29.9, -24.9, -21.7, -19.4], "PW6B95-D3(BJ)": [-28.0, -23.4, -20.4, -18.3], "PBE0-D3(BJ)": [-28.5, -23.8, -20.8, -18.6], "r²SCAN-D4": [-26.6, -22.3, -19.5, -17.5], "range": [3.3, 2.6, 2.2, 1.9]}, "ωB97M-V_log10_chance_per_collision": [-20.5, -15.6, -12.4, -10.1], "ωB97M-V_limited_at_300_°C_by": "the products' parting, so this is only a ceiling, and the need to line up can make the real rate far lower", "ωB97M-V_tunnelling_factor_at_the_highest_saddle": [1.0, 1.0, 1.0, 1.0]}, "run_times": ["search over shapes, conformers and spins, with the learned potential OrbMol-v2 (31 atoms): 228 s on 16 vCPUs (AMD EPYC).", "ωB97X-D3(BJ) relaxations and vibrations, and single points in four functionals, in PySCF (31 atoms): 3,992 s on 16 vCPUs (AMD EPYC).", "search over shapes, conformers and spins, with the learned potential OrbMol-v2, 3 runs (4 to 19 atoms): 13 to 109 s each on 4 vCPUs (AMD EPYC, Intel Xeon).", "ωB97X-D3(BJ) relaxations and vibrations, and single points in four functionals, in PySCF (4 atoms): 15 s on 4 vCPUs (AMD EPYC).", "ωB97X-D3(BJ) relaxations and vibrations, and single points in four functionals, in PySCF, 2 runs (16 to 19 atoms): 586 to 908 s each on 8 vCPUs (AMD EPYC).", "search for a reaction's path, with the learned potential OrbMol-v2 (35 atoms): 2,254 s on 16 vCPUs (AMD EPYC).", "ωB97X-D3(BJ) saddle search and vibrations, and single points in four functionals, in PySCF (35 atoms): 5,410 s on 16 vCPUs (AMD EPYC).", "ωB97X-D3(BJ) single points along a path, in PySCF (35 atoms): 1,618 s on 16 vCPUs (AMD EPYC).", "ωB97X-D3(BJ) relaxation of a complex, its vibrations, and single points in four functionals, in PySCF, 2 runs (35 atoms): 8,653 to 11,202 s each on 16 vCPUs (AMD EPYC, Intel Xeon)."]}